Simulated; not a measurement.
{"material": "Li2MgIn", "structure_type": "space group Fm-3m", "space_group": "Fm-3m (225)", "method": "Plane-wave PAW DFT, on a perfect, fully ordered crystal. r²SCAN, PBEsol and RPBE each relaxed it at 0 K within its space group, and searched its primitive cell for a lower electronic or magnetic state. Each keeps its own lattice. The main method is r²SCAN, whose lattice and moments any further method takes, with no such search. Spin–orbit coupling is left out unless it's named. The values are thermal means at 295 K over the interpolated bands' Fermi surface, of both spins. ρλ is the resistivity times the mean free path if every state has the same path, and at equal specularity and reflection a lower one usually means that walls and grain boundaries cost less. Its mean is that of the mean conductivity. The ballistic conductance is per area of the named plane. Sheets are counted in the double-zone scheme where the space group sticks bands together. These values have no lab check of their own.", "conventional_cell_by_method": {"r²SCAN": {"a_A": 6.6768}, "PBEsol": {"a_A": 6.6353}, "RPBE": {"a_A": 6.8187}}, "primitive_cell_in_r²SCAN": {"vectors_A": [[0.0, 3.3384, 3.3384], [3.3384, 0.0, 3.3384], [3.3384, 3.3384, 0.0]], "fractional_sites": [["Li", 0.25, 0.25, 0.25], ["Li", 0.75, 0.75, 0.75], ["Mg", 0.0, 0.0, 0.0], ["In", 0.5, 0.5, 0.5]]}, "by_method": {"r²SCAN": {"rho_lambda_1e-16_ohm_m2": 11.6, "ballistic_conductance_1e15_S_m2": {"(001)": 0.619, "(110)": 0.642, "(111)": 0.665, "mean over all planes": 0.644}, "area_of_both_spins_per_A2": 26.3, "mean_speed_1e5_m_s": 10.8, "states_per_eV_and_atom": 0.287}, "PBEsol": {"rho_lambda_1e-16_ohm_m2": 11.3, "ballistic_conductance_1e15_S_m2": {"(001)": 0.637, "(110)": 0.661, "(111)": 0.685, "mean over all planes": 0.663}, "area_of_both_spins_per_A2": 27.0, "mean_speed_1e5_m_s": 10.1, "states_per_eV_and_atom": 0.307}, "RPBE": {"rho_lambda_1e-16_ohm_m2": 11.6, "ballistic_conductance_1e15_S_m2": {"(001)": 0.621, "(110)": 0.645, "(111)": 0.668, "mean over all planes": 0.647}, "area_of_both_spins_per_A2": 26.4, "mean_speed_1e5_m_s": 10.0, "states_per_eV_and_atom": 0.329}, "r²SCAN with spin–orbit coupling": {"rho_lambda_1e-16_ohm_m2": 11.8, "ballistic_conductance_1e15_S_m2": {"(001)": 0.613, "(110)": 0.635, "(111)": 0.657, "mean over all planes": 0.637}, "area_of_both_spins_per_A2": 26.0, "mean_speed_1e5_m_s": 10.6, "states_per_eV_and_atom": 0.287}, "LAK": {"rho_lambda_1e-16_ohm_m2": 11.6, "ballistic_conductance_1e15_S_m2": {"(001)": 0.619, "(110)": 0.642, "(111)": 0.668, "mean over all planes": 0.645}, "area_of_both_spins_per_A2": 26.3, "mean_speed_1e5_m_s": 11.2, "states_per_eV_and_atom": 0.277}, "TASK": {"rho_lambda_1e-16_ohm_m2": 12.5, "ballistic_conductance_1e15_S_m2": {"(001)": 0.578, "(110)": 0.596, "(111)": 0.615, "mean over all planes": 0.598}, "area_of_both_spins_per_A2": 24.4, "mean_speed_1e5_m_s": 11.3, "states_per_eV_and_atom": 0.256}, "HSE06": {"rho_lambda_1e-16_ohm_m2": 11.6, "ballistic_conductance_1e15_S_m2": {"(001)": 0.621, "(110)": 0.644, "(111)": 0.668, "mean over all planes": 0.647}, "area_of_both_spins_per_A2": 26.4, "mean_speed_1e5_m_s": 11.5, "states_per_eV_and_atom": 0.269}}, "mean_rho_lambda": {"range_across_methods_as_percent_of_their_mean": 10.0, "over_copper's_in_the_same_functional": {"r²SCAN": 1.77, "PBEsol": 1.73, "RPBE": 1.67, "r²SCAN with spin–orbit coupling": 1.79, "LAK": 1.76, "TASK": 1.91, "HSE06": 1.76}}, "sheets_in_r²SCAN_at_0_K_with_at_least_1_percent_of_the_area": [{"copies": 1, "form": "open", "percent_of_the_area": 49.0, "mean_speed_1e5_m_s": 10.9}, {"copies": 1, "form": "open", "percent_of_the_area": 37.0, "mean_speed_1e5_m_s": 10.2}, {"copies": 1, "form": "closed, around holes", "percent_of_the_area": 5.9, "mean_speed_1e5_m_s": 14.4}, {"copies": 3, "form": "closed, around electrons", "percent_of_the_area": 8.3, "mean_speed_1e5_m_s": 9.84}], "percent_of_the_projected_states_within_0.1_eV_of_the_Fermi_level_in_r²SCAN": {"Li s": 4, "Li p": 8, "Mg s": 8, "Mg p": 6, "In s": 4, "In p": 70}, "run_times": ["r²SCAN relaxation of the crystal, with a search for lower electronic states, in the DFT code (4 atoms): 18 s on 32 vCPUs (Intel Xeon).", "PBEsol relaxation of the crystal, with a search for lower electronic states, in the DFT code (4 atoms): 18 s on 32 vCPUs (Intel Xeon).", "RPBE relaxation of the crystal, with a search for lower electronic states, in the DFT code (4 atoms): 19 s on 32 vCPUs (Intel Xeon).", "r²SCAN Fermi surface, in the DFT code (4 atoms): 11 s on 16 vCPUs (AMD EPYC 9755).", "PBEsol Fermi surface, in the DFT code (4 atoms): 7 s on 16 vCPUs (AMD EPYC 9755).", "RPBE Fermi surface, in the DFT code (4 atoms): 9 s on 16 vCPUs (AMD EPYC 9755).", "r²SCAN with spin–orbit coupling Fermi surface, in the DFT code (4 atoms): 15 s on 16 vCPUs (Intel Xeon).", "LAK Fermi surface, in the DFT code (4 atoms): 8 s on 16 vCPUs (AMD EPYC).", "TASK Fermi surface, in the DFT code (4 atoms): 8 s on 16 vCPUs (Intel Xeon).", "HSE06 Fermi surface, in the DFT code (4 atoms): 30 s on 16 vCPUs (Intel Xeon)."]}